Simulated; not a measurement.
{"material": "I4₁/amd YVO₄(110) on Fd-3m ZnRh₂O₄(111)", "family": "junctions of semiconductors and insulators", "design": {"substrate": "ZnRh2O4", "film": "YVO4", "fit": 1}, "method": "One abrupt interface between two stoichiometric slabs in vacuum, at 0 K, with the film strained to the substrate. Indices are on the axes of each space group's standard setting. Each crystal was relaxed beforehand in r²SCAN+rVV10 in VASP. The learned potential PET-MAD ranked its faces and endings, and with D3 chose the arrangement, and but for magnetic metals and some other magnets set the film's thinning and inner displacements and each slab's far face, which DFT holds as they are. r²SCAN+rVV10 in our DFT code (PAW, 480 eV, dipole correction) relaxed up to 6 Å on each side of the interface, and the same atoms of each slab alone, for up to three pairs of endings. The values are those of the pair with the highest work of separation less the cost of its two cuts, which is the potential's less what the bare slabs gain in DFT. Band edges are those of the unstrained bulk crystals in HSE06, plus any spin–orbit shift from r²SCAN in VASP, lined up by the atoms' potentials in each slab's middle, and followed to the interface along any field there.", "check_against_measurements": {"summary": "The valence offsets were compared with published measurements on 103 pairs, whatever face was measured, and the conduction offsets on 40, many of them derived from measured gaps. They were 0.91 and 0.93 eV off (root mean square). Half of the valence offsets were within 0.38 eV, but 19 missed by over 1 eV, and the worst by 3.9 eV. Sorted afterwards, those with a face that is said to be made neutral by a partly filled plane, or with a warning of a field, did no better than predicting no change, and those with a gap of over 6 eV were about 1.2 eV off. The work and the dipole are unchecked. About a fifth of the library was added after this comparison: most of its magnets, ordered alloys and semimetals, every crystal of over 24 atoms, and those with Pr, Nd or a noble gas.", "properties": {"valence offset": {"bar": "missed, with a mean error in a change of 0.92 eV, against a bar of 0.35 and 1.76 for predicting no change", "least_change_taken_as_resolved": "0.95 eV"}, "conduction offset": {"bar": "missed, with a mean error in a change of 0.70 eV, against a bar of 0.35 and 1.42 for predicting no change", "least_change_taken_as_resolved": "0.95 eV"}}}, "known_limit": "Our DFT code often warns that a k-mesh, which is shifted off Γ, lacks the crystal's symmetry. For 107 bulk crystals with that warning, the HSE06 gaps were within 0.1 eV of VASP's. Its effect on the slabs is untested.", "warnings": ["Nothing tests how far the two crystals would react in time, or whether this interface could be grown. Other faces, endings or oxygen contents can give very different values."], "caution": "Some of these results are doubtful; see the notes after them.", "substrate": {"formula": "ZnRh2O4", "space_group": "Fd-3m", "lattice_lengths_A": [8.506, 8.506, 8.506], "face": "(111)", "cells_in_the_ending": 2, "outer_planes_before_relaxing": "Rh, Zn₂ at 0.6 Å, O₈ at 1.3 Å, Rh₆ at 2.5 Å", "on_the_relaxed_bare_face": "each element's outermost atom lies at a depth of 0.0 Å for Rh, 1.2 Å for Zn and 1.3 Å for O", "hse06_gap_eV": 2.93, "r2scan_rvv10_gap_without_spin_orbit_coupling_eV": 1.38, "spin_orbit_coupling_included": true, "bare_ionisation_energy_eV": 5.46, "bare_electron_affinity_eV": 2.53}, "film": {"formula": "YVO4", "space_group": "I4_1/amd", "lattice_lengths_A": [7.104, 7.104, 6.284], "face": "(110)", "cells_in_the_ending": 1, "outer_planes_before_relaxing": "O₂, YV at 0.9 Å, O₂ at 1.9 Å, O₂ at 2.5 Å", "on_the_relaxed_bare_face": "each element's outermost atom lies at a depth of 0.0 Å for O, 0.9 Å for V and 1.1 Å for Y", "note": "The lattice lengths are the unstrained crystal's, and the bare levels the strained film's.", "hse06_gap_eV": 4.45, "r2scan_rvv10_gap_without_spin_orbit_coupling_eV": 3.3, "spin_orbit_coupling_included": true, "bare_ionisation_energy_eV": 9.01, "bare_electron_affinity_eV": 4.55}, "fit": "2 cells of YVO₄(110) on 2 of ZnRh₂O₄(111), with [1-1-1] along [1-10], in 62.7 Å² and 236 atoms; the film is strained by +3.7% and −4.3% in the plane and −0.6% along its normal", "values": {"valence_offset_eV": -2.9, "conduction_offset_eV": -1.38, "work_of_separation_J_per_m2": 1.0, "shortest_distance_across_A": 2.0, "interface_dipole_eV": 0.65, "alignment": "staggered (type II), with the lower conduction edge in YVO₄ and the higher valence edge in ZnRh₂O₄"}, "standard_errors": {}, "definitions": {"valence_offset_eV": "The film's valence edge less the substrate's.", "conduction_offset_eV": "The film's conduction edge less the substrate's.", "work_of_separation_J_per_m2": "The energy to part the interface into two relaxed slabs, with the film still strained.", "shortest_distance_across_A": "The shortest distance between an atom of the substrate and one of the film.", "interface_dipole_eV": "How far joining raises the film's levels against the substrate's, from where a common vacuum level puts them."}, "search": ["the learned potential PET-MAD, with D3's dispersion, relaxed 32 placings, and has a work of separation of 1.08 J/m² for this one", "ZnRh₂O₄(111) is made neutral by a partly filled outer plane, and ends, before relaxing and in 2 cells of its face, in Rh, Zn₂ at 0.6 Å, O₈ at 1.3 Å, Rh₆ at 2.5 Å", "YVO₄ ends, before relaxing and in one cell of its face, in O₂, YV at 0.9 Å, O₂ at 1.9 Å, O₂ at 2.5 Å"], "other_endings": [], "bonding": "shortest distance across 2.00 Å (O–Rh, the film's atom first); contacts within 1.17 times their covalent radii and 0.7 Å of both atoms' shortest: O–Rh 3.2 per nm² at 2.00–2.05 Å, O–Zn 1.6 per nm² at 2.12 Å, V–Zn 1.6 per nm² at 3.14 Å", "structure": {"cell_A": [[-3.007, 5.209, 0.0], [-9.021, -5.209, 0.0], [0.0, 0.0, 60.48]], "symbols": "Rh Zn Zn O O O O O O O O Rh Rh Rh Rh Rh Rh O O O O O O O O Zn Zn Rh Rh Zn Zn O O O O O O O O Rh Rh Rh Rh Rh Rh O O O O O O O O Zn Zn Rh Rh Zn Zn O O O O O O O O Rh Rh Rh Rh Rh Rh O O O O O O O O Zn Zn Rh Rh Zn Zn O O O O O O O O Rh Rh Rh Rh Rh Rh O O O O O O O O Zn Zn Rh Rh Zn Zn O O O O O O O O Rh Rh Rh Rh Rh Rh O O O O O O O O Zn Zn Rh O O Y V O O O O Y V O O O O Y V O O O O Y V O O O O Y V O O O O Y V O O O O Y V O O O O Y V O O O O Y V O O O O Y V O O O O Y V O O O O Y V O O O O Y V O O O O Y V O O O O Y V O O O O Y V O O", "substrate_atoms": 140, "positions_from_the_learned_potential_A": [[-3.06, 5.18, 7.7], [-6.09, 3.43, 8.91], [-8.98, -1.71, 8.84], [-10.67, -0.81, 8.96], [-4.39, 4.41, 8.99], [-9.04, -3.63, 8.96], [-4.62, -0.79, 9.09], [-7.41, -0.81, 9.08], [-6.0, 1.6, 9.09], [-9.02, 1.73, 9.17], [-3.0, 1.74, 9.17], [-7.51, 0.86, 10.16], [-10.52, 0.87, 10.17], [-6.01, -1.73, 10.16], [-1.51, 0.87, 10.18], [-4.52, 0.86, 10.17], [-3.01, 3.46, 10.18], [-3.01, 5.21, 11.29], [-6.01, -0.0, 11.29], [-7.41, -2.7, 11.35], [-7.63, 2.54, 11.37], [-9.05, 0.14, 11.36], [-4.38, 2.55, 11.37], [-1.63, 2.53, 11.36], [-2.98, 0.14, 11.37], [-6.02, 3.47, 12.03], [-9.01, -1.73, 12.04], [-9.02, 1.74, 12.63], [-3.01, 1.73, 12.64], [-0.0, -0.0, 13.25], [-6.01, 0.0, 13.25], [-7.63, 0.94, 13.91], [-10.41, 0.94, 13.91], [-6.01, -1.87, 13.91], [-1.62, 0.94, 13.91], [-4.39, 0.94, 13.91], [-3.01, 3.34, 13.91], [-6.01, 3.47, 14.0], [-9.02, -1.74, 14.0], [-4.51, 2.6, 15.09], [-7.52, 2.6, 15.09], [-3.01, 0.0, 15.09], [-7.52, -2.6, 15.09], [-1.5, 2.6, 15.09], [-9.02, 0.0, 15.09], [-9.02, 1.74, 16.18], [-3.01, 1.74, 16.18], [-4.39, -0.94, 16.27], [-4.63, 4.27, 16.27], [-6.01, 1.87, 16.27], [-10.41, -0.94, 16.27], [-7.63, -0.94, 16.27], [-9.02, -3.34, 16.27], [-0.0, -0.0, 16.93], [-6.01, 0.0, 16.93], [-6.01, 3.47, 17.55], [-9.02, -1.74, 17.55], [-9.02, 1.74, 18.16], [-3.01, 1.74, 18.16], [-4.63, 2.67, 18.82], [-7.4, 2.67, 18.82], [-3.01, -0.13, 18.82], [-7.63, -2.54, 18.82], [-10.41, -2.54, 18.82], [-9.02, -0.13, 18.82], [-0.0, -0.0, 18.92], [-6.01, 0.0, 18.92], [-10.53, -0.87, 20.0], [-4.51, 4.34, 20.0], [-9.02, -3.47, 20.0], [-4.51, -0.87, 20.0], [-7.52, -0.87, 20.0], [-6.01, 1.74, 20.0], [-6.01, 3.47, 21.09], [-9.02, -1.74, 21.09], [-1.39, 0.8, 21.18], [-10.64, 0.8, 21.18], [-3.01, 3.61, 21.18], [-7.4, 0.8, 21.18], [-4.63, 0.8, 21.18], [-6.01, -1.6, 21.18], [-9.02, 1.74, 21.84], [-3.01, 1.74, 21.84], [-0.0, -0.0, 22.46], [-6.01, 0.0, 22.46], [-6.01, 3.47, 23.07], [-9.02, -1.74, 23.07], [-10.64, -0.8, 23.73], [-4.39, 4.41, 23.73], [-9.02, -3.61, 23.73], [-4.63, -0.8, 23.73], [-7.4, -0.8, 23.73], [-6.01, 1.6, 23.73], [-9.02, 1.74, 23.83], [-3.01, 1.74, 23.83], [-7.52, 0.87, 24.91], [-10.53, 0.87, 24.91], [-6.01, -1.74, 24.91], [-1.5, 0.87, 24.91], [-4.51, 0.87, 24.91], [-3.01, 3.47, 24.91], [-0.0, -0.0, 26.0], [-6.01, 0.0, 26.0], [-7.4, -2.67, 26.09], [-4.63, -2.67, 26.09], [-9.02, 0.13, 26.09], [-4.39, 2.54, 26.09], [-1.62, 2.54, 26.09], [-3.01, 0.13, 26.09], [-6.01, 3.47, 26.77], [-9.03, -1.74, 26.77], [-6.02, -3.47, 27.36], [-3.0, 1.74, 27.39], [-3.03, 5.18, 28.0], [-6.0, -0.02, 27.98], [-7.64, 0.91, 28.6], [-10.4, 0.9, 28.61], [-6.04, -1.88, 28.62], [-1.62, 0.96, 28.66], [-4.4, 0.92, 28.62], [-2.97, 3.33, 28.67], [-6.01, 3.47, 28.7], [-9.03, -1.76, 28.72], [-4.51, 2.59, 29.82], [-7.51, 2.6, 29.8], [-3.01, -0.02, 29.84], [-7.54, -2.66, 29.82], [-10.49, -2.63, 29.9], [-9.01, -0.02, 29.77], [-9.02, 1.73, 30.8], [-3.0, 1.74, 30.86], [-4.41, -0.97, 30.87], [-4.62, 4.25, 30.82], [-6.03, 1.87, 30.89], [-10.33, -0.92, 31.07], [-7.61, -1.0, 30.91], [-8.99, -3.4, 30.98], [-3.04, 5.15, 31.3], [-5.94, 0.04, 31.16], [-8.82, -0.59, 32.41], [-8.39, 2.02, 52.78], [-5.86, 3.41, 52.78], [-8.63, 0.11, 51.62], [-7.12, 2.72, 51.91], [-6.72, 1.32, 50.94], [-4.51, -1.1, 50.93], [-7.43, -1.1, 50.17], [-3.81, 1.32, 50.17], [-5.62, 0.11, 49.32], [-7.12, -2.49, 49.24], [-5.79, -2.04, 48.31], [-5.45, 2.26, 48.32], [-3.95, -0.33, 47.72], [-7.29, 0.55, 47.73], [-7.12, 2.71, 46.78], [-8.63, 0.11, 46.78], [-2.36, -1.27, 45.82], [-8.88, 1.48, 45.81], [-5.87, 1.48, 45.25], [-5.37, -1.27, 45.24], [-7.12, -2.5, 44.28], [-5.62, 0.11, 44.28], [-4.3, 0.58, 43.31], [-6.94, -0.36, 43.32], [-5.44, -2.96, 42.75], [-5.81, 3.18, 42.75], [-8.63, 0.11, 41.79], [-7.12, 2.71, 41.79], [-6.87, 1.34, 40.82], [-4.36, -1.12, 40.82], [-7.37, -1.12, 40.26], [-3.86, 1.34, 40.25], [-5.62, 0.11, 39.29], [-7.12, -2.5, 39.29], [-5.78, -2.04, 38.34], [-5.46, 2.29, 38.33], [-3.97, -0.31, 37.66], [-7.3, 0.56, 37.72], [-7.15, 2.73, 36.8], [-8.64, 0.12, 36.8], [-2.36, -1.27, 35.77], [-8.97, 1.53, 35.9], [-5.9, 1.48, 35.3], [-5.28, -1.34, 35.01], [-7.18, -2.46, 34.35], [-5.68, 0.16, 34.24], [-4.48, 0.8, 33.26], [-7.11, -0.29, 33.41], [-2.38, 2.02, 52.78], [-8.87, -1.8, 52.78], [-2.61, 0.11, 51.62], [-10.13, -2.49, 51.91], [-9.73, -3.89, 50.94], [-10.53, -1.1, 50.93], [-4.42, 4.11, 50.17], [-6.81, -3.89, 50.17], [-11.63, 0.11, 49.32], [-4.12, 2.71, 49.24], [-2.78, 3.17, 48.31], [-8.46, -2.95, 48.32], [-9.97, -0.33, 47.72], [-1.27, 0.55, 47.73], [-10.13, -2.5, 46.78], [-2.61, 0.11, 46.78], [-8.37, -1.27, 45.82], [-2.86, 1.48, 45.81], [-8.88, -3.72, 45.25], [-2.36, 3.94, 45.24], [-4.12, 2.71, 44.28], [-11.63, 0.11, 44.28], [-10.32, 0.58, 43.31], [-0.93, -0.36, 43.32], [-2.43, 2.24, 42.75], [-8.81, -2.03, 42.75], [-2.61, 0.11, 41.79], [-10.13, -2.5, 41.79], [-0.86, 1.34, 40.82], [-10.38, -1.12, 40.82], [-4.36, 4.09, 40.26], [-6.87, -3.87, 40.25], [-11.63, 0.11, 39.29], [-4.12, 2.71, 39.29], [-2.76, 3.14, 38.34], [-8.46, -2.96, 38.34], [-9.95, -0.35, 37.75], [-1.27, 0.51, 37.67], [-10.1, -2.52, 36.84], [-2.61, 0.1, 36.74], [-8.34, -1.28, 35.86], [-2.87, 1.49, 35.79], [-9.0, -3.69, 35.07], [-2.35, 3.93, 35.38], [-4.12, 2.7, 34.39], [-11.52, 0.05, 34.33], [-10.07, 0.52, 33.57], [-3.63, 4.6, 33.23]], "relaxed_positions_A": [[-3.06, 5.18, 7.7], [-6.09, 3.43, 8.91], [-8.98, -1.71, 8.84], [-10.67, -0.81, 8.96], [-4.39, 4.41, 8.99], [-9.04, -3.63, 8.96], [-4.62, -0.79, 9.09], [-7.41, -0.81, 9.08], [-6.0, 1.6, 9.09], [-9.02, 1.73, 9.17], [-3.0, 1.74, 9.17], [-7.51, 0.86, 10.16], [-10.52, 0.87, 10.17], [-6.01, -1.73, 10.16], [-1.51, 0.87, 10.18], [-4.52, 0.86, 10.17], [-3.01, 3.46, 10.18], [-3.01, 5.21, 11.29], [-6.01, -0.0, 11.29], [-7.41, -2.7, 11.35], [-7.63, 2.54, 11.37], [-9.05, 0.14, 11.36], [-4.38, 2.55, 11.37], [-1.63, 2.53, 11.36], [-2.98, 0.14, 11.37], [-6.02, 3.47, 12.03], [-9.01, -1.73, 12.04], [-9.02, 1.74, 12.63], [-3.01, 1.73, 12.64], [0.0, 0.0, 13.25], [-6.01, 0.0, 13.25], [-7.63, 0.94, 13.91], [-10.41, 0.94, 13.91], [-6.01, -1.87, 13.91], [-1.62, 0.94, 13.91], [-4.39, 0.94, 13.91], [-3.01, 3.34, 13.91], [-6.01, 3.47, 14.0], [-9.02, -1.74, 14.0], [-4.51, 2.6, 15.09], [-7.52, 2.6, 15.09], [-3.01, 0.0, 15.09], [-7.52, -2.6, 15.09], [-1.5, 2.6, 15.09], [-9.02, 0.0, 15.09], [-9.02, 1.74, 16.18], [-3.01, 1.74, 16.18], [-4.39, -0.94, 16.27], [-4.63, 4.27, 16.27], [-6.01, 1.87, 16.27], [-10.41, -0.94, 16.27], [-7.63, -0.94, 16.27], [-9.02, -3.34, 16.27], [0.0, 0.0, 16.93], [-6.01, 0.0, 16.93], [-6.01, 3.47, 17.55], [-9.02, -1.74, 17.55], [-9.02, 1.74, 18.16], [-3.01, 1.74, 18.16], [-4.63, 2.67, 18.82], [-7.4, 2.67, 18.82], [-3.01, -0.13, 18.82], [-7.63, -2.54, 18.82], [-10.41, -2.54, 18.82], [-9.02, -0.13, 18.82], [0.0, 0.0, 18.92], [-6.01, 0.0, 18.92], [-10.53, -0.87, 20.0], [-4.51, 4.34, 20.0], [-9.02, -3.47, 20.0], [-4.51, -0.87, 20.0], [-7.52, -0.87, 20.0], [-6.01, 1.74, 20.0], [-6.01, 3.47, 21.09], [-9.02, -1.74, 21.09], [-1.39, 0.8, 21.18], [-10.64, 0.8, 21.18], [-3.01, 3.61, 21.18], [-7.4, 0.8, 21.18], [-4.63, 0.8, 21.18], [-6.01, -1.6, 21.18], [-9.02, 1.74, 21.84], [-3.01, 1.74, 21.84], [0.0, 0.0, 22.46], [-6.01, 0.0, 22.46], [-6.01, 3.47, 23.07], [-9.02, -1.74, 23.07], [-10.64, -0.8, 23.73], [-4.39, 4.41, 23.73], [-9.02, -3.61, 23.73], [-4.63, -0.8, 23.73], [-7.4, -0.8, 23.73], [-6.01, 1.6, 23.73], [-9.02, 1.74, 23.83], [-3.01, 1.74, 23.83], [-7.52, 0.87, 24.91], [-10.53, 0.87, 24.91], [-6.01, -1.74, 24.91], [-1.5, 0.87, 24.91], [-4.51, 0.87, 24.91], [-3.01, 3.47, 24.91], [0.0, 0.0, 26.0], [-6.01, 0.0, 26.0], [-7.4, -2.67, 26.09], [-4.63, -2.67, 26.09], [-9.02, 0.13, 26.09], [-4.39, 2.54, 26.09], [-1.62, 2.54, 26.09], [-3.01, 0.13, 26.09], [-6.01, 3.47, 26.74], [-9.02, -1.74, 26.76], [-6.02, -3.47, 27.36], [-3.0, 1.74, 27.38], [-3.03, 5.19, 27.98], [-6.0, -0.02, 27.96], [-7.63, 0.91, 28.61], [-10.41, 0.9, 28.62], [-6.04, -1.88, 28.64], [-1.61, 0.95, 28.65], [-4.39, 0.91, 28.63], [-2.97, 3.33, 28.67], [-6.0, 3.47, 28.7], [-9.03, -1.76, 28.73], [-4.51, 2.59, 29.81], [-7.51, 2.59, 29.8], [-3.0, -0.02, 29.83], [-7.54, -2.66, 29.83], [-10.48, -2.63, 29.9], [-9.01, -0.02, 29.78], [-9.01, 1.73, 30.82], [-3.0, 1.73, 30.85], [-4.41, -0.96, 30.82], [-4.58, 4.27, 30.75], [-6.02, 1.84, 30.82], [-10.32, -0.94, 31.08], [-7.6, -0.99, 30.92], [-8.99, -3.42, 30.97], [-3.01, 5.15, 31.29], [-5.97, 0.01, 31.14], [-8.81, -0.59, 32.44], [-8.39, 2.02, 52.76], [-5.86, 3.4, 52.77], [-8.63, 0.1, 51.6], [-7.12, 2.71, 51.9], [-6.72, 1.31, 50.93], [-4.51, -1.11, 50.92], [-7.43, -1.11, 50.16], [-3.81, 1.31, 50.15], [-5.62, 0.1, 49.3], [-7.12, -2.5, 49.23], [-5.79, -2.05, 48.3], [-5.46, 2.25, 48.31], [-3.95, -0.34, 47.71], [-7.29, 0.54, 47.71], [-7.12, 2.7, 46.77], [-8.63, 0.1, 46.77], [-2.36, -1.28, 45.8], [-8.88, 1.47, 45.8], [-5.87, 1.47, 45.24], [-5.37, -1.28, 45.23], [-7.12, -2.51, 44.27], [-5.62, 0.1, 44.27], [-4.3, 0.57, 43.3], [-6.94, -0.37, 43.31], [-5.44, -2.97, 42.74], [-5.81, 3.17, 42.74], [-8.63, 0.1, 41.77], [-7.12, 2.7, 41.78], [-6.87, 1.33, 40.81], [-4.36, -1.13, 40.81], [-7.37, -1.13, 40.24], [-3.86, 1.33, 40.24], [-5.62, 0.1, 39.28], [-7.12, -2.5, 39.28], [-5.78, -2.05, 38.34], [-5.46, 2.29, 38.33], [-3.97, -0.33, 37.68], [-7.29, 0.57, 37.75], [-7.16, 2.72, 36.75], [-8.63, 0.11, 36.82], [-2.34, -1.27, 35.78], [-8.97, 1.5, 35.91], [-5.9, 1.49, 35.3], [-5.29, -1.37, 35.04], [-7.2, -2.44, 34.31], [-5.66, 0.15, 34.26], [-4.46, 0.78, 33.27], [-7.1, -0.29, 33.43], [-2.38, 2.02, 52.76], [-8.87, -1.81, 52.77], [-2.61, 0.1, 51.6], [-10.13, -2.5, 51.9], [-9.73, -3.9, 50.93], [-10.53, -1.11, 50.92], [-4.42, 4.1, 50.16], [-6.81, -3.9, 50.15], [-11.63, 0.1, 49.3], [-4.12, 2.71, 49.23], [-2.78, 3.16, 48.3], [-8.46, -2.96, 48.31], [-9.97, -0.34, 47.71], [-1.27, 0.54, 47.71], [-10.13, -2.5, 46.77], [-2.61, 0.1, 46.77], [-8.37, -1.28, 45.8], [-2.86, 1.47, 45.8], [-8.88, -3.73, 45.24], [-2.36, 3.93, 45.23], [-4.12, 2.7, 44.27], [-11.63, 0.1, 44.27], [-10.32, 0.57, 43.3], [-0.93, -0.37, 43.31], [-2.43, 2.24, 42.74], [-8.81, -2.04, 42.74], [-2.61, 0.1, 41.77], [-10.13, -2.51, 41.78], [-0.86, 1.33, 40.81], [-10.38, -1.13, 40.81], [-4.36, 4.08, 40.24], [-6.87, -3.88, 40.24], [-11.63, 0.1, 39.28], [-4.12, 2.7, 39.28], [-2.76, 3.12, 38.34], [-8.47, -2.96, 38.34], [-9.95, -0.36, 37.78], [-1.26, 0.51, 37.7], [-10.1, -2.53, 36.8], [-2.61, 0.09, 36.75], [-8.32, -1.29, 35.89], [-2.88, 1.48, 35.81], [-9.0, -3.69, 35.09], [-2.33, 3.92, 35.37], [-4.1, 2.69, 34.37], [-11.52, 0.05, 34.33], [-10.09, 0.56, 33.56], [-3.63, 4.6, 33.24]], "largest_force_eV_per_A": 0.051}, "notes_on_the_results": {"warnings": ["Alone, the slab of ZnRh₂O₄ has states deep in its gap, as a face that isn't fully reconstructed does. Its bare levels, the dipole and the work may therefore be far from a real surface's, and so may the line-up where the crystals hardly bond."]}, "run_times": ["structure search with the learned potential PET-MAD and D3 (236 atoms): 566 s on 16 vCPUs (AMD EPYC).", "r²SCAN+rVV10 potentials and edges of a bulk crystal in our DFT code, 2 runs (12 to 14 atoms): 9 to 10 s each on 16 vCPUs (AMD EPYC).", "HSE06 band edges of a bulk crystal in our DFT code, 2 runs (12 to 14 atoms): 21 to 31 s each on 16 vCPUs (Intel Xeon).", "r²SCAN+rVV10 relaxation of a slab in our DFT code, 3 runs (96 to 236 atoms): 130 to 1,991 s each on 16 vCPUs (Intel Xeon).", "r²SCAN+rVV10 single point of a slab in our DFT code, 3 runs (96 to 236 atoms): 94 to 687 s each on 16 vCPUs (Intel Xeon)."]}